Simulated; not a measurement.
{"formula": "Y4AgAl3", "space_group": "P4/mmm", "property": "plasma frequency and Fermi velocity", "method": {"name": "r²SCAN", "program": "The DFT code and BoltzTraP2 26.3.1", "known_error": "In our tests on 28 metals, its plasma frequencies missed the measured ones by 13% in the median and were mostly too high, most of all in the magnets Fe and FeSn, at 1.7 and 2.6 times the measured."}, "notes": ["BoltzTraP2 interpolated the bands from 112 irreducible k-points. The sums over the Fermi surface are at 300 K, without spin–orbit coupling. The plasma frequency is Drude's, unscreened. All electrons are taken to have one mean free path λ, which isn't calculated. Correlations that make electrons heavier are left out."], "values": {"plasma_frequency_eV": 2.86, "rms_fermi_velocity_1e5_m_per_s": 3.68, "resistivity_times_mean_free_path_1e-16_ohm_m2": 24.9, "lowest_plasma_frequency_eV": 2.5, "highest_plasma_frequency_eV": 3.03, "resistivity_times_mean_free_path_along_best_axis_1e-16_ohm_m2": 21.0, "resistivity_times_mean_free_path_along_worst_axis_1e-16_ohm_m2": 39.6}, "structure": {"cell": {"a": 3.586, "c": 14.666}, "sites": [["Y", "2g", 0, 0, 0.1267], ["Y", "2g", 0, 0, 0.376], ["Ag", "1c", 0.5, 0.5, 0], ["Al", "1d", 0.5, 0.5, 0.5], ["Al", "2h", 0.5, 0.5, 0.2507]], "relaxed_in": "r²SCAN", "starting_structure": "a guess, made by putting other elements into a known structure and scaling its cell"}, "ground_state": {"method": "r²SCAN", "program": "dft", "energy_above_hull_meV_per_atom": 32, "magnetic_order": "none"}, "notes_on_the_results": {"notes": ["The plasma frequency is 3.03 eV in the ab plane and 2.50 along c, with a root mean square of 2.86. On their own k-mesh, these sums have 0.55 states per eV and atom at the Fermi level.", "The resistivity times λ is 21.0 × 10⁻¹⁶ Ω m² in the ab plane and 39.6 along c, with a harmonic mean of 24.9."]}, "run_times": {"this_property": ["r²SCAN single point with band energies, 2 runs (8 atoms, 256 k-points): 11 s (bands at 112 k-points) and 13 s (bands at 56 k-points) on 4 vCPUs (AMD EPYC).", "r²SCAN single point with band energies (8 atoms, 256 k-points, bands at 320 k-points): 8 s on 16 vCPUs (AMD EPYC).", "BoltzTraP2, band interpolation and Boltzmann transport, 2 runs (8 atoms, 7 bands): 4 s (56 irreducible k-points) and 5 s (112 irreducible k-points) on 4 vCPUs (AMD EPYC).", "Together these used 4.3 vCPU-minutes."]}}